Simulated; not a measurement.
{"series": "A film of polar (Pca2₁) HfO₂ (001), 8 cation planes thick, at the polar bulk's lattice, between Mo(110) electrodes, polarised upwards, with one O moved from the film's outermost layer into the electrode", "what_changes": "the defect's depth, from the bottom", "about": "These values are gathered from the members' own records, and the series may have further members that aren't given here. A pair of members is compared in the methods that have both. The methods disagree on it if two put it in opposite orders, each by more than any stated margin, and it's otherwise too close to tell if one is within that margin. Signs are counted likewise. A percentage is null where the mean size is within the margin. Agreement between methods doesn't show that they're right.", "quantities": [{"quantity": "the energy to make the defect, in eV", "methods_and_checks": ["Each is a shorted, periodic stack at 0 K, relaxed in r²SCAN+rVV10 in VASP from one domain, with interfaces that the learned potential PET-MAD proposed. The other methods are single points on that structure. The electrodes are strained onto the film, by amounts and in cells that can differ between members. An alloy is one ordered arrangement. A stack with an electrode of pure Fe, Co or Ni has collinear spin, and any other has no spin, even if it's magnetic. A defect can trade electrons with the electrodes, and a charged one is then a sheet of charge, which can cost more than a dilute one would. Against measurements of which electrode takes more oxygen from Hf₀.₅Zr₀.₅O₂, three of four pairs are in the right order, which just misses our mark. TiN rightly comes before RuO₂, Mo and Pt, but W wrongly comes after Pt, by 0.3 eV (9%). Faces of nearly the same energy can have very different barriers, and the search can miss a lower one. Between HfO₂, Hf₀.₅Zr₀.₅O₂ and ZrO₂ on one electrode, beyond the usual shift between those films, 30% of the barriers differed by over 0.25 eV (14% of their mean), and the worst by 2.5 eV, which can reverse the change on switching. So such a difference may come from the face that was found, and not from the film or electrode."], "members": [{"member": "at the bottom face", "note": "There is one in 79 Å², and the emptied site is -1.1 Å above the bottom cation plane and the atom is -3.5 Å above the bottom cation plane.", "r²SCAN+rVV10": 3.02, "PBEsol": 2.72, "LDA": 2.58, "RPBE": 2.95}, {"member": "at the top face", "note": "There is one in 79 Å², and the emptied site is 18.0 Å above the bottom cation plane and the atom is 21.0 Å above the bottom cation plane. It has doubts on large moves of the atoms near its defect.", "r²SCAN+rVV10": 2.66, "PBEsol": 2.42, "LDA": 2.2, "RPBE": 2.91}], "agreement": {"margin": 0.05, "all methods": {"on_each_member's_sign": {"agree": 2, "disagree": 0}, "on_each_pair's_order": {"agree": 0, "disagree": 0, "too_close_to_tell": 1}}, "PBEsol against r²SCAN+rVV10": {"on_each_member's_sign": {"agree": 2, "disagree": 0}, "on_each_pair's_order": {"agree": 1, "disagree": 0}, "mean_difference": -0.27, "mean_absolute_difference_as_percent_of_the_mean_size": 9.5, "mean_absolute_difference_in_changes_between_members_as_percent_of_their_mean_size": 16.7}, "LDA against r²SCAN+rVV10": {"on_each_member's_sign": {"agree": 2, "disagree": 0}, "on_each_pair's_order": {"agree": 1, "disagree": 0}, "mean_difference": -0.45, "mean_absolute_difference_as_percent_of_the_mean_size": 15.8, "mean_absolute_difference_in_changes_between_members_as_percent_of_their_mean_size": 5.6}, "RPBE against r²SCAN+rVV10": {"on_each_member's_sign": {"agree": 2, "disagree": 0}, "on_each_pair's_order": {"agree": 0, "disagree": 0, "too_close_to_tell": 1}, "mean_difference": 0.09, "mean_absolute_difference_as_percent_of_the_mean_size": 5.6, "mean_absolute_difference_in_changes_between_members_as_percent_of_their_mean_size": 88.9}}}]}